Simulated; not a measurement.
{"series": "Adsorption of the fluoromethanes on GaN(0001), with OH on three in four of the top Ga atoms and H₂O on the rest", "what_changes": "the number of F", "about": "These values are gathered from the members' own records, and the series may have further members that aren't given here. A pair of members is compared in the methods that have both. The methods disagree on it if two put it in opposite orders, each by more than any stated margin, and it's otherwise too close to tell if one is within that margin. Signs are counted likewise. A percentage is null where the mean size is within the margin. Agreement between methods doesn't show that they're right.", "quantities": [{"quantity": "adsorption energy, in eV", "methods_and_checks": ["Plane-wave PAW DFT, with one adsorbate in a periodic slab's cell. A learned potential proposed the poses, r²SCAN+rVV10 relaxed the best, and the other functionals took its lowest structure, which they relaxed again on metals and left as it was elsewhere, so another form may be lower in them. Each value is for the lowest structure found in which the adsorbate stays whole, counted from the clean slab and the free adsorbate, and is negative for binding. A member that reacted in every start, or in effect in its lowest structure, is missing. Reactions weren't searched for and no barrier was calculated, so a member with no remark on a lower product may be only metastable too. Members can also differ in their cell, as each one's coverage shows, and unlike surfaces in their slab's thickness and in how fully they're ended."], "members": [{"member": "CH4", "note": "1.0 per nm²; no bond to the surface; counted from a metastable form of the clean slab; its class is unchecked against measurements", "r²SCAN+rVV10": -0.15, "rev-vdW-DF2": -0.13, "RPBE-D3": -0.15, "HSE06-D3": -0.16, "ωB97M-V": -0.15}, {"member": "CHF3", "note": "1.0 per nm²; no bond to the surface; counted from a metastable form of the clean slab; its class is unchecked against measurements", "r²SCAN+rVV10": -0.33, "rev-vdW-DF2": -0.24, "RPBE-D3": -0.24, "HSE06-D3": -0.28, "ωB97M-V": -0.32}, {"member": "CF4", "note": "1.0 per nm²; no bond to the surface; counted from a metastable form of the clean slab; its class is unchecked against measurements", "r²SCAN+rVV10": -0.23, "rev-vdW-DF2": -0.15, "RPBE-D3": -0.12, "HSE06-D3": -0.14, "ωB97M-V": -0.21}], "agreement": {"margin": 0.05, "all methods": {"on_each_member's_sign": {"agree": 3, "disagree": 0}, "on_each_pair's_order": {"agree": 2, "disagree": 0, "too_close_to_tell": 1}}, "rev-vdW-DF2 against r²SCAN+rVV10": {"on_each_member's_sign": {"agree": 3, "disagree": 0}, "on_each_pair's_order": {"agree": 2, "disagree": 0, "too_close_to_tell": 1}, "mean_difference": 0.0633, "mean_absolute_difference_as_percent_of_the_mean_size": 26.8, "mean_absolute_difference_in_changes_between_members_as_percent_of_their_mean_size": 38.9}, "RPBE-D3 against r²SCAN+rVV10": {"on_each_member's_sign": {"agree": 3, "disagree": 0}, "on_each_pair's_order": {"agree": 2, "disagree": 0, "too_close_to_tell": 1}, "mean_difference": 0.0667, "mean_absolute_difference_as_percent_of_the_mean_size": 28.2, "mean_absolute_difference_in_changes_between_members_as_percent_of_their_mean_size": 61.1}, "HSE06-D3 against r²SCAN+rVV10": {"on_each_member's_sign": {"agree": 3, "disagree": 0}, "on_each_pair's_order": {"agree": 2, "disagree": 0, "too_close_to_tell": 1}, "mean_difference": 0.0433, "mean_absolute_difference_as_percent_of_the_mean_size": 21.1, "mean_absolute_difference_in_changes_between_members_as_percent_of_their_mean_size": 55.6}, "ωB97M-V against r²SCAN+rVV10": {"on_each_member's_sign": {"agree": 3, "disagree": 0}, "on_each_pair's_order": {"agree": 3, "disagree": 0}, "mean_difference": 0.01, "mean_absolute_difference_as_percent_of_the_mean_size": 4.2, "mean_absolute_difference_in_changes_between_members_as_percent_of_their_mean_size": 11.1}}}]}